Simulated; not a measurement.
{"series": "Adsorption of HF on hydroxylated HfO₂", "what_changes": "its form and face", "about": "These values are gathered from the members' own records, and the series may have further members that aren't given here. A pair of members is compared in the methods that have both. The methods disagree on it if two put it in opposite orders, each by more than any stated margin, and it's otherwise too close to tell if one is within that margin. Signs are counted likewise. A percentage is null where the mean size is within the margin. Agreement between methods doesn't show that they're right.", "quantities": [{"quantity": "adsorption energy, in eV", "methods_and_checks": ["Plane-wave PAW DFT, with one adsorbate in a periodic slab's cell. A learned potential proposed the poses, r²SCAN+rVV10 relaxed the best, and the other functionals took its lowest structure, which they relaxed again on metals and left as it was elsewhere, so another form may be lower in them. Each value is for the lowest structure found in which the adsorbate stays whole, counted from the clean slab and the free adsorbate, and is negative for binding. A member that reacted in every start, or in effect in its lowest structure, is missing. Reactions weren't searched for and no barrier was calculated, so a member with no remark on a lower product may be only metastable too. Members can also differ in their cell, as each one's coverage shows, and unlike surfaces in their slab's thickness and in how fully they're ended."], "members": [{"member": "hydroxylated monoclinic HfO₂(-111), with 2.3 terminal OH and 2.3 bridging OH per nm²", "note": "0.8 per nm²; F bonded to the surface's Hf at 2.30 Å, hydrogen-bonded; the search also met a lower product of a reaction, at -1.87 eV in r²SCAN+rVV10; its class is unchecked against measurements", "r²SCAN+rVV10": -0.77, "rev-vdW-DF2": -0.61, "RPBE-D3": -0.44, "HSE06-D3": -0.64, "ωB97M-V": -0.69}, {"member": "hydroxylated monoclinic HfO₂(001), with 7.6 bridging OH per nm²", "note": "0.9 per nm²; F bonded to the surface's Hf at 2.42 Å, hydrogen-bonded; the search also met a lower product of a reaction, at -1.67 eV in r²SCAN+rVV10; its class is unchecked against measurements", "r²SCAN+rVV10": -0.79, "rev-vdW-DF2": -0.68, "RPBE-D3": -0.55, "HSE06-D3": -0.64, "ωB97M-V": -0.7}, {"member": "amorphous HfO₂ with 6.7 OH per nm²", "note": "0.8 per nm²; H bonded to the surface's O at 1.25 Å, hydrogen-bonded, with 1 F–H bond much stretched; the search also met a lower product of a reaction, at -1.55 eV in r²SCAN+rVV10; its class is unchecked against measurements; its own record has a doubt", "r²SCAN+rVV10": -0.97, "rev-vdW-DF2": -0.91, "RPBE-D3": -0.76, "HSE06-D3": -0.95, "ωB97M-V": -0.81}], "agreement": {"margin": 0.05, "all methods": {"on_each_member's_sign": {"agree": 3, "disagree": 0}, "on_each_pair's_order": {"agree": 2, "disagree": 0, "too_close_to_tell": 1}}, "rev-vdW-DF2 against r²SCAN+rVV10": {"on_each_member's_sign": {"agree": 3, "disagree": 0}, "on_each_pair's_order": {"agree": 2, "disagree": 0, "too_close_to_tell": 1}, "mean_difference": 0.11, "mean_absolute_difference_as_percent_of_the_mean_size": 13.0, "mean_absolute_difference_in_changes_between_members_as_percent_of_their_mean_size": 50.0}, "RPBE-D3 against r²SCAN+rVV10": {"on_each_member's_sign": {"agree": 3, "disagree": 0}, "on_each_pair's_order": {"agree": 2, "disagree": 0, "too_close_to_tell": 1}, "mean_difference": 0.26, "mean_absolute_difference_as_percent_of_the_mean_size": 30.8, "mean_absolute_difference_in_changes_between_members_as_percent_of_their_mean_size": 60.0}, "HSE06-D3 against r²SCAN+rVV10": {"on_each_member's_sign": {"agree": 3, "disagree": 0}, "on_each_pair's_order": {"agree": 2, "disagree": 0, "too_close_to_tell": 1}, "mean_difference": 0.1, "mean_absolute_difference_as_percent_of_the_mean_size": 11.9, "mean_absolute_difference_in_changes_between_members_as_percent_of_their_mean_size": 65.0}, "ωB97M-V against r²SCAN+rVV10": {"on_each_member's_sign": {"agree": 3, "disagree": 0}, "on_each_pair's_order": {"agree": 2, "disagree": 0, "too_close_to_tell": 1}, "mean_difference": 0.11, "mean_absolute_difference_as_percent_of_the_mean_size": 13.0, "mean_absolute_difference_in_changes_between_members_as_percent_of_their_mean_size": 40.0}}}]}